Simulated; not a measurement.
{"formula": "Ti5AuSb3", "space_group": "P6_3/mcm", "property": "orbital make-up of the electronic states", "method": {"name": "r²SCAN, with Löwdin's projections of the states", "program": "our DFT code", "known_error": "In our tests on 61 crystals, our DFT code and VASP agreed within 0.05 eV on a centre and 1 point on a share nine times in ten, but another choice of orbitals often changes a share by 10 to 60% of itself, and typically moves a centre by 0.1 eV, or by 0.3 for an early metal's d and 0.7 for a metal's p."}, "notes": ["Our DFT code projects the states on free atoms' orbitals, made orthogonal by Löwdin's method, and our own script averages over energy, so counts and shares are approximate.", "A shell's centre is the mean energy of the middle 80% of its filled states, over all its element's atoms, and its marks are the means around their 10% and 90% points. Its count includes its share of the bonds, so a formally empty shell has one too.", "Energies are from the Fermi level, and states are counted down to −12 eV, or −17 for Ti 3d, Sb 5s and Sb 5p. A shell may have gaps between its marks, so its centre is a mean and needn't be a level. Weight in a distant band can pull a mark far out, and the centre too.", "Densities of states are of both spins, and are converged to about 5%, except beside narrow peaks and in dips. Those at the Fermi level are averaged over about 0.1 eV, so beside a steep edge they take in its tail.", "The rest of the states lies in shells that aren't named, such as most elements' outer s, or in no orbital, as between the atoms. Most metals' empty p shells aren't projected on, so their neighbours' counts and shares take in part of that weight.", "These states are calculated without spin–orbit coupling, which would split Au 5d and Sb 5p."], "structure": {"cell": {"a": 8.274, "c": 5.567}, "sites": [["Ti", "4d", "1/3", "2/3", 0], ["Ti", "6g", 0.2808, 0, 0.25], ["Au", "2b", 0, 0, 0], ["Sb", "6g", 0.6182, 0, 0.25]], "relaxed_in": "r²SCAN", "starting_structure": "a guess, made by putting other elements into another crystal's structure, and relaxing or resizing it with learned potentials"}, "values": {"filled_shells": {"Ti 3d": {"electrons_per_atom": 3.1, "centre_eV": -1.67, "lower_mark_eV": -5.2, "upper_mark_eV": -0.3}, "Au 5d": {"electrons_per_atom": 9.6, "centre_eV": -5.47, "lower_mark_eV": -6.6, "upper_mark_eV": -3.4}, "Sb 5s": {"electrons_per_atom": 1.5, "centre_eV": -10.46, "lower_mark_eV": -11.5, "upper_mark_eV": -7.1}, "Sb 5p": {"electrons_per_atom": 3.8, "centre_eV": -3.88, "lower_mark_eV": -6.1, "upper_mark_eV": -1.9}}, "states_at_the_fermi_level_per_eV_per_atom": 0.43, "mean_states_per_eV_per_atom_in_ranges_from_the_fermi_level": {"−1.5 to 0 eV": 0.76, "−0.3 to 0 eV": 0.65, "0 to 0.3 eV": 0.61, "0 to 1.5 eV": 1.07}, "shares_at_the_fermi_level_percent": {"Ti 3d": 84, "Sb 5p": 5, "Au 5d": 3, "the rest": 9}, "states_at_the_fermi_level_per_eV_per_atom_of_its_element": {"Ti 3d": 0.65, "Au 5d": 0.098, "Sb 5s": 0.006, "Sb 5p": 0.059}}, "ground_state": {"method": "r²SCAN", "program": "our DFT code", "energy_above_hull_meV_per_atom": 0, "magnetic_order": "none"}, "notes_on_the_results": {"notes": ["Within 1.5 eV of the Fermi level the density of states, per eV and atom and averaged over about 0.1 eV, is highest (1.90) at +1.10 eV. Within 1.5 eV of the Fermi level it is lowest (0.22) at −1.45 eV."]}, "run_times": {"this_property": ["Our DFT code, r²SCAN single point with density of states (18 atoms, 175 k-points, 972-point k-mesh for the density of states): 26 s on 16 vCPUs (AMD EPYC)."]}}